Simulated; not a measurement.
{"property": "nucleation of a metal on a surface: a small cluster, flat against heaped", "metal": "Re", "atoms": 3, "substrate": "bare θ-TaN(0001), ending in Ta", "series": ["Re clusters on bare θ-TaN(0001), ending in Ta, by the number of atoms", "Clusters of 3 atoms on bare θ-TaN(0001), ending in Ta, by the metal", "Clusters of 3 Re atoms, by the substrate"], "slab": "The slab was cut from the bulk crystal, with 7 atomic layers, and Ta outermost on both sides. The lowest 3 are held at the bulk's places. Its cell has 84 atoms. θ-TaN has the structure of WC, and isn't the usual hexagonal phase, ε. Barrier films are mostly cubic or amorphous.", "method": "Plane-wave PAW DFT, with a dipole correction, a 3×3 k-mesh and 0.15 eV of Gaussian smearing, from which the energies are extrapolated to none. PBEsol (cutoff 510 eV) chose the structures. r²SCAN+rVV10 (510 eV) and RPBE (510 eV) relaxed those again wherever they give a value, with no wider search. All are on r²SCAN+rVV10's lattice. In the DFT code each final energy had a search for lower electronic states with collinear spins, which doesn't try every magnetic order. There is no spin–orbit, zero-point or thermal term, and no vibrations were calculated. The free atom is in each method's lowest state, which needn't be the real atom's.", "search": "The learned potentials PET-MAD-S v1.6.0 and PET-OMat-S v1.0.0 (with D3) and a third one relaxed 370 random, grown and altered starts, and any that split or came within 4.3 Å of its periodic image was dropped. PBEsol at 450 eV on a 2×2 k-mesh shifted off Γ began to relax 9 of their low structures, and went on with 3, of which 1 had the full settings. A potential also chose some of the relaxations' steps, but every structure here ends on DFT's own forces (at most 0.06 eV/Å, or 0.08 in the other relaxed methods).", "definitions": "A cluster is heaped if an atom sits on top of others, or stands over 1.2 Å above one and clearly further from the slab, so an upright one counts. Any other is called flat, and can be tilted, puckered or even three-dimensional. Either may be a saddle. One under which a bond of the slab has parted counts apart, as reacted. Reactions, alloying and defects weren't searched for. But for their difference, the energies are of the lower of flat and heaped, and a positive binding is a gain.", "known_errors": "This method missed our own marks against measurements. In r²SCAN+rVV10, dimers' binding on metals had a median error of 47% (0.09 eV; always guessing the measured median gives 34%), too strong in 6 of 14, with the right sign in 10 of 11 changes over 0.1 eV. Lone atoms' binding, nearly all on metals, had a median error of 26% (0.53 eV; always guessing the measured median gives 15%), too strong in 21 of 26, with the right sign in 48 of 62 changes over 0.1 eV. Whether the flat cluster of six is the lower gave the observed wetting in 50 of 59 pairs, and wrongly said 'wets' in 9 and 'does not wet' in 0, while guessing that metals alone are wetted gets 50. No nitride, silica or passivated face was among these. A search of twice the effort from another seed, on 25 random pairs of this sort, ended over 0.1 eV lower for 8 of 129 structures and as much higher for 1 (by at most 1.2 eV, or 11% of that one's binding against free atoms). It found 6 forms that the first hadn't, and missed 3. With a denser mesh (and a metal one layer thicker) or a wider sheet, the binding per atom of 12 clusters of four against free atoms moved by at most 0.09 eV (2%). Heaped less flat moved by at most 0.11 eV (10% of its mean size), but for one case whose new search missed the lowest heap, by 2.0 eV.", "doubts": ["Some of these results are doubtful; see the notes after them."], "energies_eV": {"binding per atom, against lone adatoms": {"PBEsol": 0.08, "r²SCAN+rVV10": 0.06, "RPBE": -0.02}, "binding of the last atom, against a lone adatom": {"PBEsol": 0.31, "r²SCAN+rVV10": 0.26, "RPBE": 0.12}, "energy per atom over the bulk metal": {"PBEsol": 1.08, "r²SCAN+rVV10": 0.96, "RPBE": 0.82}, "binding per atom, against free atoms": {"PBEsol": 7.71, "r²SCAN+rVV10": 7.0, "RPBE": 6.23}}, "agreement_on_the_sign": {"binding per atom, against lone adatoms": "too close to tell, as a value is within 0.04 eV of zero"}, "forms_not_found": {"heaped": "The potentials' search gave no heaped structure, so DFT tried none."}, "structures_in_PBEsol": {"surface_cell_ang": [[10.15, 0.0], [-5.07, 8.79]], "flat": {"shape": "planar", "raised_atoms": 0, "distances_between_neighbours_ang": [2.42, 2.47], "each_atom's_nearest_in_the_slab_ang": ["Ta 2.48, Ta 2.58", "Ta 2.51, Ta 2.52, Ta 2.87", "Ta 2.51, Ta 2.53, Ta 2.75"], "heights_over_the_clean_slab's_highest_atom_but_H_ang": [2.01, 2.0, 1.99], "largest_move_of_a_slab_atom_but_H_ang": 0.09, "bader_charge_e": -1.81, "atoms'_Hirshfeld_moments_muB": [0.0, 0.0, 0.0], "moment_of_the_cell_muB": 0.0, "work_function_eV": 4.14, "binding_within_the_cluster_lifted_off_and_frozen_eV": 6.57, "binding_of_that_frozen_cluster_to_the_slab_eV": 16.55, "distance_to_its_periodic_image_ang": 6.2, "atoms_from_its_middle_ang": ["Re -0.84 -0.46 0.01", "Re -0.56 1.95 0.00", "Re 1.40 -1.49 -0.01"], "nearest_slab_atoms_ang": ["Ta 0.46 0.15 -2.00", "Ta -2.15 1.62 -1.92", "Ta 0.36 -2.75 -1.92", "Ta 0.41 3.12 -2.02", "Ta 2.95 -1.29 -2.00", "Ta -2.16 -1.31 -2.03"]}}, "lone_adatom": {"binding_against_the_free_atom_eV": {"PBEsol": 7.62, "r²SCAN+rVV10": 6.94, "RPBE": 6.25}, "in_PBEsol": {"each_atom's_nearest_in_the_slab_ang": ["Ta 2.50, Ta 2.50, Ta 2.50"], "heights_over_the_clean_slab's_highest_atom_but_H_ang": [1.85], "largest_move_of_a_slab_atom_but_H_ang": 0.03, "bader_charge_e": -0.76, "atoms'_Hirshfeld_moments_muB": [0.0], "moment_of_the_cell_muB": 0.0, "work_function_eV": 4.68}}, "free_atom's_unpaired_electrons": {"PBEsol": 5.0, "r²SCAN+rVV10": 5.0, "RPBE": 5.0}, "bulk_metal_cohesive_energy_eV": {"PBEsol": 8.79, "r²SCAN+rVV10": 7.96, "RPBE": 7.05}, "clean_slab_in_PBEsol": {"work_function_eV": 5.13}, "other_runs": "Those of the lone adatom, the clean slab and the other references are in this pair's record of two atoms, and each smaller cluster's in its own.", "notes_on_the_results": {"doubts": ["The program questioned the state or energy of the flat cluster of 2 in r²SCAN+rVV10 (unconfirmed_state) and the clean slab in r²SCAN+rVV10 (lower_energy_magnetic_state, unconfirmed_state).", "The clean slab is magnetic in r²SCAN+rVV10, which may be an artefact, and the energies there include whatever of that magnetism the metal quenches."]}, "run_times": ["relaxations with a learned potential, and not DFT, 3 runs (87 atoms): 1 to 15 s each on one shared H100.", "search for a cluster's structures on the learned potential PET-MAD-S v1.6.0 (87 atoms): 250 s on 8 vCPUs (Intel Xeon).", "search for a cluster's structures on the learned potential PET-OMat-S v1.0.0 (87 atoms): 201 s on 8 vCPUs (Intel Xeon).", "PBEsol points of a first look at a cluster, in the DFT code, 4 runs (87 atoms): 251 to 467 s each on 8 vCPUs (AMD EPYC, AMD EPYC 9755, Intel Xeon).", "PBEsol points of a first look at a cluster (first steps chosen on PET-MAD-S v1.6.0, corrected to them), in the DFT code, 3 runs (87 atoms): 276 to 408 s each on 8 vCPUs (AMD EPYC, AMD EPYC 9755, Intel Xeon).", "PBEsol points of a first look at a cluster (first steps chosen on PET-OMat-S v1.0.0, corrected to them), in the DFT code, 2 runs (87 atoms): 276 to 426 s each on 8 vCPUs (Intel Xeon).", "PBEsol points that relax a cluster (first steps chosen on PET-MAD-S v1.6.0, corrected to them), in the DFT code, 2 runs (87 atoms): 246 to 252 s each on 8 vCPUs (Intel Xeon).", "PBEsol points that relax a cluster, with the search for lower states (first steps chosen on PET-OMat-S v1.0.0, corrected to them), in the DFT code (87 atoms): 982 s on 16 vCPUs (Intel Xeon).", "r²SCAN+rVV10 points that relax a cluster, with the search for lower states (first steps chosen on PET-OMat-S v1.0.0, corrected to them), in the DFT code (87 atoms): 12,568 s on 16 vCPUs (Intel Xeon).", "RPBE points that relax a cluster, with the search for lower states (first steps chosen on PET-OMat-S v1.0.0, corrected to them), in the DFT code (87 atoms): 728 s on 16 vCPUs (AMD EPYC).", "PBEsol single points of a cluster lifted off its slab, with the search for lower states, in the DFT code (3 atoms): 62 s on 8 vCPUs (AMD EPYC)."]}